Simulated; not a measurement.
{"formula": "Ta3Nb8", "space_group": "C2/m", "property": "orbital make-up of the electronic states", "method": {"name": "r²SCAN, with Löwdin's projections of the states", "program": "our DFT code", "known_error": "In our tests on 61 crystals, our DFT code and VASP agreed within 0.05 eV on a centre and 1 point on a share nine times in ten, but another choice of orbitals often changes a share by 10 to 60% of itself, and typically moves a centre by 0.1 eV, or by 0.3 for an early metal's d and 0.7 for a metal's p."}, "notes": ["Our DFT code projects the states on free atoms' orbitals, made orthogonal by Löwdin's method, and our own script averages over energy, so counts and shares are approximate.", "A shell's centre is the mean energy of the middle 80% of its filled states, over all its element's atoms, and its marks are the means around their 10% and 90% points. Its count includes its share of the bonds, so a formally empty shell has one too.", "Energies are from the Fermi level, and states are counted down to −17 eV. A shell may have gaps between its marks, so its centre is a mean and needn't be a level. Weight in a distant band can pull a mark far out, and the centre too.", "Densities of states are of both spins, and are converged to about 5%, except beside narrow peaks and in dips. Those at the Fermi level are averaged over about 0.1 eV, so beside a steep edge they take in its tail.", "The rest of the states lies in shells that aren't named, such as most elements' outer s, or in no orbital, as between the atoms. Most metals' empty p shells aren't projected on, so their neighbours' counts and shares take in part of that weight.", "These states are calculated without spin–orbit coupling, which would split Ta 5d."], "structure": {"cell": {"a": 13.578, "b": 4.698, "c": 7.162, "beta": 119.78}, "sites": [["Ta", "2a", 0, 0, 0], ["Ta", "4i", 0.27, 0, 0.3616], ["Nb", "4i", 0.0911, 0, 0.4571], ["Nb", "4i", 0.1821, 0, 0.9047], ["Nb", "4i", 0.3643, 0, 0.8204], ["Nb", "4i", 0.4566, 0, 0.2738]], "relaxed_in": "r²SCAN", "starting_structure": "a guess, made by putting other elements into another crystal's structure, and relaxing or resizing it with learned potentials"}, "values": {"filled_shells": {"Ta 5d": {"electrons_per_atom": 3.9, "centre_eV": -1.67, "lower_mark_eV": -3.3, "upper_mark_eV": -0.3}, "Nb 4d": {"electrons_per_atom": 4.3, "centre_eV": -1.65, "lower_mark_eV": -3.4, "upper_mark_eV": -0.3}}, "states_at_the_fermi_level_per_eV_per_atom": 1.35, "mean_states_per_eV_per_atom_in_ranges_from_the_fermi_level": {"−1.5 to 0 eV": 1.54, "−0.3 to 0 eV": 1.7, "0 to 0.3 eV": 1.12, "0 to 1.5 eV": 0.63}, "shares_at_the_fermi_level_percent": {"Nb 4d": 64, "Ta 5d": 22, "the rest": 14}, "states_at_the_fermi_level_per_eV_per_atom_of_its_element": {"Ta 5d": 1.1, "Nb 4d": 1.18}}, "ground_state": {"method": "r²SCAN", "program": "our DFT code", "energy_above_hull_meV_per_atom": 3, "magnetic_order": "none"}, "notes_on_the_results": {"notes": ["Within 1.5 eV of the Fermi level the density of states, per eV and atom and averaged over about 0.1 eV, is highest (2.16) at −1.45 eV. It stays above half of that from −1.73 to +0.18 eV, which reaches beyond those 1.5 eV. Within 1.5 eV of the Fermi level it is lowest (0.38) at +1.05 eV."]}, "run_times": {"this_property": ["Our DFT code, r²SCAN single point with density of states (11 atoms, 384 k-points, 2,475-point k-mesh for the density of states): 59 s on 16 vCPUs (AMD EPYC)."]}}